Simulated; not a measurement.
{"material": "I4₁/a SrMoO₄(112) on I-42d SiO₂(110)", "family": "junctions of semiconductors and insulators", "design": {"substrate": "SiO2 I-42d", "film": "SrMoO4", "fit": 1}, "method": "One abrupt interface between two stoichiometric slabs in vacuum, at 0 K, with the film strained to the substrate. Indices are on the axes of each space group's standard setting. Each crystal was relaxed beforehand in r²SCAN+rVV10 in VASP. The learned potential PET-MAD ranked its faces and endings, and with D3 chose the arrangement, and but for magnetic metals and some other magnets set the film's thinning and inner displacements and each slab's far face, which DFT holds as they are. r²SCAN+rVV10 in our DFT code (PAW, 480 eV, dipole correction) relaxed up to 6 Å on each side of the interface, and the same atoms of each slab alone, for up to three pairs of endings. The values are those of the pair with the highest work of separation less the cost of its two cuts, which is the potential's less what the bare slabs gain in DFT. Band edges are those of the unstrained bulk crystals in HSE06, plus any spin–orbit shift from r²SCAN in VASP, lined up by the atoms' potentials in each slab's middle, and followed to the interface along any field there.", "check_against_measurements": {"summary": "The valence offsets were compared with published measurements on 103 pairs, whatever face was measured, and the conduction offsets on 40, many of them derived from measured gaps. They were 0.91 and 0.93 eV off (root mean square). Half of the valence offsets were within 0.38 eV, but 19 missed by over 1 eV, and the worst by 3.9 eV. Sorted afterwards, those with a face that is said to be made neutral by a partly filled plane, or with a warning of a field, did no better than predicting no change, and those with a gap of over 6 eV were about 1.2 eV off. The work and the dipole are unchecked. About a fifth of the library was added after this comparison: most of its magnets, ordered alloys and semimetals, every crystal of over 24 atoms, and those with Pr, Nd or a noble gas.", "properties": {"valence offset": {"bar": "missed, with a mean error in a change of 0.92 eV, against a bar of 0.35 and 1.76 for predicting no change", "least_change_taken_as_resolved": "0.95 eV"}, "conduction offset": {"bar": "missed, with a mean error in a change of 0.70 eV, against a bar of 0.35 and 1.42 for predicting no change", "least_change_taken_as_resolved": "0.95 eV"}}}, "known_limit": "Our DFT code often warns that a k-mesh, which is shifted off Γ, lacks the crystal's symmetry. For 107 bulk crystals with that warning, the HSE06 gaps were within 0.1 eV of VASP's. Its effect on the slabs is untested.", "warnings": ["Nothing tests how far the two crystals would react in time, or whether this interface could be grown. Other faces, endings or oxygen contents can give very different values."], "caution": "Some of these results are doubtful; see the notes after them.", "substrate": {"formula": "SiO2", "space_group": "I-42d", "lattice_lengths_A": [4.886, 4.886, 7.298], "face": "(110)", "cells_in_the_ending": 1, "outer_planes_before_relaxing": "O, Si at 0.5 Å, O at 1.0 Å, O at 1.7 Å", "on_the_relaxed_bare_face": "each element's outermost atom lies at a depth of 0.0 Å for O and 1.2 Å for Si", "hse06_gap_eV": 7.83, "r2scan_rvv10_gap_without_spin_orbit_coupling_eV": 6.53, "spin_orbit_coupling_included": false, "bare_ionisation_energy_eV": 9.66, "bare_electron_affinity_eV": 1.83}, "film": {"formula": "SrMoO4", "space_group": "I4_1/a", "lattice_lengths_A": [5.392, 5.392, 11.893], "face": "(112)", "cells_in_the_ending": 1, "outer_planes_before_relaxing": "O, O₂ at 1.0 Å, Sr₂Mo₂O at 1.7 Å, O at 2.0 Å (the cut goes through a plane of O₂, and leaves it partly filled, with O)", "on_the_relaxed_bare_face": "each element's outermost atom lies at a depth of 0.0 Å for O, 1.7 Å for Mo and 1.8 Å for Sr", "note": "The lattice lengths are the unstrained crystal's, and the bare levels the strained film's.", "hse06_gap_eV": 5.18, "r2scan_rvv10_gap_without_spin_orbit_coupling_eV": 4.1, "spin_orbit_coupling_included": true, "bare_ionisation_energy_eV": 8.43, "bare_electron_affinity_eV": 3.25}, "fit": "1 cell of SrMoO₄(112) on 2 of SiO₂(110), with [11-1] along [1-10], in 50.4 Å² and 138 atoms; the film is strained by −2.2% and −4.3% in the plane and +2.8% along its normal", "values": {"valence_offset_eV": 0.71, "conduction_offset_eV": -1.94, "work_of_separation_J_per_m2": 1.11, "shortest_distance_across_A": 1.63, "interface_dipole_eV": -0.53, "alignment": "straddling (type I), with the lower conduction edge in SrMoO₄ and the higher valence edge in SrMoO₄"}, "standard_errors": {}, "definitions": {"valence_offset_eV": "The film's valence edge less the substrate's.", "conduction_offset_eV": "The film's conduction edge less the substrate's.", "work_of_separation_J_per_m2": "The energy to part the interface into two relaxed slabs, with the film still strained.", "shortest_distance_across_A": "The shortest distance between an atom of the substrate and one of the film.", "interface_dipole_eV": "How far joining raises the film's levels against the substrate's, from where a common vacuum level puts them."}, "search": ["the learned potential PET-MAD, with D3's dispersion, relaxed 32 placings, and has a work of separation of 1.11 J/m² for this one", "SiO₂ ends, before relaxing and in one cell of its face, in O, Si at 0.5 Å, O at 1.0 Å, O at 1.7 Å", "SrMoO₄ ends, before relaxing and in one cell of its face, in O, O₂ at 1.0 Å, Sr₂Mo₂O at 1.7 Å, O at 2.0 Å (the cut goes through a plane of O₂, and leaves it partly filled, with O)"], "other_endings": [], "bonding": "shortest distance across 1.63 Å (O–Si, the film's atom first); contacts within 1.17 times their covalent radii and 0.7 Å of both atoms' shortest: O–Si 2.0 per nm² at 1.63 Å, Sr–O 4.0 per nm² at 2.48–2.49 Å", "structure": {"cell_A": [[4.75, 5.017, 0.0], [-5.3, 5.017, 0.0], [0.0, 0.0, 53.76]], "symbols": "O Si O O Si O O Si O O Si O O Si O O Si O O Si O O Si O O Si O O Si O O Si O O Si O O Si O O Si O O Si O O Si O O Si O O Si O O Si O O Si O O Si O O Si O O O O O Sr Sr Mo Mo O O O O O O O O Sr Sr Mo Mo O O O O O O O O Sr Sr Mo Mo O O O O O O O O Sr Sr Mo Mo O O O O O O O O Sr Sr Mo Mo O O O O O O O O Sr Sr Mo Mo O O O O", "substrate_atoms": 66, "positions_from_the_learned_potential_A": [[0.73, 2.08, 7.37], [1.91, 2.48, 8.22], [2.5, 3.94, 8.5], [-2.57, 6.5, 9.19], [-2.77, 4.99, 9.71], [0.75, 4.74, 10.24], [3.26, 4.74, 10.94], [-5.29, 5.02, 11.47], [0.19, 1.53, 11.95], [0.05, 4.03, 12.7], [-0.14, 2.51, 13.2], [-1.92, 7.26, 13.69], [0.86, 2.24, 14.43], [2.38, 2.51, 14.92], [2.56, 4.03, 15.41], [-2.6, 6.54, 16.16], [-2.79, 5.02, 16.65], [0.73, 4.75, 17.14], [3.24, 4.75, 17.89], [-5.3, 5.02, 18.38], [0.19, 1.53, 18.87], [0.05, 4.03, 19.61], [-0.14, 2.51, 20.1], [-1.91, 7.18, 20.61], [0.85, 2.19, 21.32], [-2.95, 7.48, 21.8], [2.55, 4.01, 22.22], [-2.74, 6.53, 23.08], [-2.79, 5.05, 23.72], [0.81, 4.93, 23.98], [3.31, 4.45, 24.68], [-0.55, 8.82, 25.12], [-0.48, 8.72, 26.71], [0.45, 7.1, 7.37], [1.63, 7.49, 8.22], [-2.53, 3.94, 8.5], [2.46, 6.5, 9.19], [2.25, 4.99, 9.71], [-4.27, 4.74, 10.24], [-1.76, 4.74, 10.94], [-0.26, 5.02, 11.47], [-0.09, 6.55, 11.95], [-0.22, 9.05, 12.7], [-0.41, 7.53, 13.2], [-1.65, 2.24, 13.69], [0.59, 7.26, 14.43], [-2.65, 2.51, 14.92], [-2.46, 4.03, 15.41], [2.43, 6.54, 16.16], [2.24, 5.02, 16.65], [-4.3, 4.75, 17.14], [-1.79, 4.75, 17.89], [-0.27, 5.02, 18.38], [-0.09, 6.54, 18.87], [-0.22, 9.05, 19.61], [-0.41, 7.53, 20.1], [-1.66, 2.34, 20.6], [0.61, 7.27, 21.35], [-2.63, 2.51, 21.88], [-2.52, 3.98, 22.54], [2.62, 6.49, 23.03], [2.35, 4.97, 23.49], [-4.17, 4.79, 24.49], [-1.62, 5.07, 24.84], [-0.18, 5.81, 24.89], [-0.31, 7.35, 24.43], [-1.81, 7.35, 46.39], [-4.55, 4.68, 45.58], [0.89, 2.48, 45.32], [3.12, 6.31, 45.11], [1.27, 4.74, 44.57], [-2.62, 3.5, 44.59], [-1.46, 7.28, 44.73], [0.1, 1.04, 44.72], [0.3, 6.96, 44.58], [-2.24, 5.84, 44.01], [3.32, 3.73, 43.84], [-0.52, 3.57, 43.16], [0.36, 0.84, 42.95], [1.47, 5.62, 42.24], [-3.07, 3.42, 42.09], [-0.83, 7.25, 41.63], [-2.85, 5.8, 41.43], [3.55, 4.53, 41.4], [-0.21, 3.27, 41.43], [0.89, 7.03, 41.35], [1.52, 3.05, 41.2], [-1.05, 1.9, 40.7], [-0.74, 4.69, 40.53], [-4.48, 4.53, 39.88], [1.16, 6.82, 39.61], [-2.58, 6.68, 38.96], [3.02, 4.45, 38.79], [0.45, 3.29, 38.33], [-1.56, 1.82, 38.09], [-0.5, 5.57, 38.09], [-4.23, 4.32, 38.13], [2.17, 3.07, 38.06], [-2.5, 4.1, 37.86], [-0.32, 7.96, 37.39], [0.52, 0.72, 37.23], [1.54, 5.58, 36.58], [2.43, 2.85, 36.31], [-1.31, 2.71, 35.66], [-1.02, 5.5, 35.49], [-3.59, 4.34, 35.03], [-0.84, 7.88, 34.79], [0.77, 1.6, 34.79], [1.78, 5.37, 34.83], [-1.86, 4.12, 34.76], [3.51, 5.15, 34.56], [0.94, 3.99, 34.09], [1.24, 6.78, 33.93], [-2.5, 6.63, 33.28], [-1.61, 3.9, 33.01], [-0.57, 8.71, 32.35], [0.27, 1.48, 32.21], [2.46, 5.34, 31.72], [0.46, 3.85, 31.52], [1.53, 7.62, 31.51], [-2.22, 6.37, 31.54], [4.19, 5.12, 31.46], [-0.5, 6.12, 31.29], [-3.05, 4.99, 30.8], [2.54, 2.76, 30.6], [-1.14, 2.6, 30.01], [4.46, 4.88, 29.72], [0.7, 4.7, 29.09], [0.88, 7.53, 29.02], [-1.5, 6.31, 28.37], [-3.56, 4.81, 28.15], [2.81, 3.59, 28.17], [-0.95, 2.29, 28.26], [0.23, 6.12, 28.2], [0.77, 2.03, 27.82], [2.74, 6.0, 27.74], [-1.51, 3.68, 27.4], [0.44, 5.78, 26.39]], "relaxed_positions_A": [[0.73, 2.08, 7.37], [1.91, 2.48, 8.22], [2.5, 3.94, 8.5], [-2.57, 6.5, 9.19], [-2.77, 4.99, 9.71], [0.75, 4.74, 10.24], [3.26, 4.74, 10.94], [-5.29, 5.02, 11.47], [0.19, 1.53, 11.95], [0.05, 4.03, 12.7], [-0.14, 2.51, 13.2], [-1.92, 7.26, 13.69], [0.86, 2.24, 14.43], [2.38, 2.51, 14.92], [2.56, 4.03, 15.41], [-2.6, 6.54, 16.16], [-2.79, 5.02, 16.65], [0.73, 4.75, 17.14], [3.24, 4.75, 17.89], [-5.3, 5.02, 18.38], [0.19, 1.53, 18.87], [0.05, 4.03, 19.61], [-0.14, 2.51, 20.1], [-1.91, 7.18, 20.6], [0.85, 2.19, 21.32], [-2.95, 7.48, 21.8], [2.55, 4.01, 22.2], [-2.74, 6.53, 23.08], [-2.78, 5.06, 23.72], [0.82, 4.92, 23.97], [3.32, 4.44, 24.67], [-0.54, 8.82, 25.12], [-0.48, 8.7, 26.71], [0.45, 7.1, 7.37], [1.63, 7.49, 8.22], [-2.53, 3.94, 8.5], [2.46, 6.5, 9.19], [2.25, 4.99, 9.71], [-4.27, 4.74, 10.24], [-1.76, 4.74, 10.94], [-0.26, 5.02, 11.47], [-0.09, 6.55, 11.95], [-0.22, 9.05, 12.7], [-0.41, 7.53, 13.2], [-1.65, 2.24, 13.69], [0.59, 7.26, 14.43], [-2.65, 2.51, 14.92], [-2.46, 4.03, 15.41], [2.43, 6.54, 16.16], [2.24, 5.02, 16.65], [-4.3, 4.75, 17.14], [-1.79, 4.75, 17.89], [-0.27, 5.02, 18.38], [-0.09, 6.54, 18.87], [-0.22, 9.05, 19.61], [-0.41, 7.53, 20.1], [-1.66, 2.34, 20.6], [0.61, 7.27, 21.35], [-2.63, 2.51, 21.88], [-2.52, 3.99, 22.54], [2.62, 6.49, 23.02], [2.36, 4.97, 23.49], [-4.16, 4.79, 24.5], [-1.61, 5.07, 24.84], [-0.17, 5.81, 24.88], [-0.29, 7.35, 24.42], [-1.82, 7.35, 46.38], [-4.56, 4.68, 45.57], [0.89, 2.48, 45.31], [3.11, 6.32, 45.1], [1.27, 4.75, 44.56], [-2.63, 3.51, 44.58], [-1.46, 7.28, 44.72], [0.09, 1.04, 44.71], [0.29, 6.96, 44.57], [-2.24, 5.84, 44.0], [3.32, 3.74, 43.83], [-0.53, 3.58, 43.15], [0.36, 0.84, 42.94], [1.47, 5.63, 42.23], [-3.08, 3.42, 42.08], [-0.83, 7.26, 41.62], [-2.86, 5.8, 41.42], [3.55, 4.53, 41.39], [-0.22, 3.28, 41.43], [0.89, 7.04, 41.34], [1.51, 3.05, 41.19], [-1.06, 1.9, 40.69], [-0.75, 4.69, 40.52], [-4.49, 4.54, 39.87], [1.15, 6.83, 39.6], [-2.58, 6.69, 38.96], [3.01, 4.46, 38.78], [0.44, 3.3, 38.33], [-1.57, 1.82, 38.08], [-0.5, 5.58, 38.08], [-4.24, 4.32, 38.12], [2.17, 3.08, 38.05], [-2.51, 4.11, 37.85], [-0.33, 7.96, 37.38], [0.52, 0.72, 37.22], [1.53, 5.59, 36.57], [2.42, 2.86, 36.3], [-1.32, 2.72, 35.66], [-1.02, 5.51, 35.48], [-3.59, 4.34, 35.03], [-0.85, 7.89, 34.79], [0.76, 1.61, 34.78], [1.78, 5.37, 34.82], [-1.87, 4.13, 34.75], [3.51, 5.16, 34.55], [0.94, 3.99, 34.08], [1.23, 6.79, 33.92], [-2.5, 6.63, 33.27], [-1.61, 3.9, 33.0], [-0.58, 8.71, 32.34], [0.27, 1.48, 32.2], [2.46, 5.35, 31.72], [0.46, 3.86, 31.52], [1.52, 7.63, 31.51], [-2.23, 6.37, 31.53], [4.19, 5.12, 31.45], [-0.5, 6.13, 31.27], [-3.05, 4.98, 30.79], [2.54, 2.76, 30.6], [-1.15, 2.6, 30.02], [4.45, 4.89, 29.7], [0.69, 4.7, 29.09], [0.88, 7.53, 29.02], [-1.51, 6.31, 28.36], [-3.57, 4.82, 28.15], [2.8, 3.6, 28.17], [-0.95, 2.29, 28.27], [0.22, 6.13, 28.19], [0.77, 2.03, 27.82], [2.74, 6.0, 27.74], [-1.51, 3.69, 27.4], [0.45, 5.78, 26.39]], "largest_force_eV_per_A": 0.033}, "notes_on_the_results": {"warnings": ["In the slab of SrMoO₄, the elements' potentials have shifted from the bulk's by amounts that differ by 0.34 eV, and their mean places its edges.", "SrMoO₄'s bare levels, and so the dipole, are those of its partly filled plane, and may be far from a real surface's. So may the line-up, where the crystals hardly bond.", "The joined cell has rearranged, moving an atom of O in SiO₂ by 3.0 Å, and another search could end elsewhere.", "Alone, the slab of SiO₂ has rearranged, moving an atom of O by 2.7 Å, much as in the joined cell. Its bare levels are that slab's, and the work is measured against it."]}, "run_times": ["structure search with the learned potential PET-MAD and D3 (138 atoms): 326 s on 16 vCPUs (AMD EPYC).", "r²SCAN+rVV10 potentials and edges of a bulk crystal in our DFT code, 2 runs (6 to 12 atoms): 6 to 10 s each on 16 vCPUs (AMD EPYC, Intel Xeon).", "HSE06 band edges of a bulk crystal in our DFT code, 2 runs (6 to 12 atoms): 8 to 11 s each on 16 vCPUs (AMD EPYC).", "r²SCAN+rVV10 relaxation of a slab in our DFT code, 3 runs (66 to 138 atoms): 60 to 124 s each on 16 vCPUs (Intel Xeon).", "r²SCAN+rVV10 single point of a slab in our DFT code, 3 runs (66 to 138 atoms): 56 to 166 s each on 16 vCPUs (Intel Xeon)."]}